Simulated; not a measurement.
{"series": "Adsorption of MoO2Cl2 on amorphous HfO₂, beyond DFT", "what_changes": "how the surface is ended", "about": "These values are gathered from the members' own records, and the series may have further members that aren't given here. A pair of members is compared in the methods that have both. The methods disagree on it if two put it in opposite orders, each by more than any stated margin, and it's otherwise too close to tell if one is within that margin. Signs are counted likewise. A percentage is null where the mean size is within the margin. Agreement between methods doesn't show that they're right.", "quantities": [{"quantity": "adsorption energy, in eV", "methods_and_checks": ["Plane-wave PAW DFT, with one adsorbate in a periodic slab's cell. A learned potential proposed the poses, r²SCAN+rVV10 relaxed the best, and the other functionals took its lowest structure, which they relaxed again on metals and left as it was elsewhere, so another form may be lower in them. Each value is for the lowest structure found in which the adsorbate stays whole, counted from the clean slab and the free adsorbate, and is negative for binding. A member that reacted in every start, or in effect in its lowest structure, is missing. Reactions weren't searched for and no barrier was calculated, so a member with no remark on a lower product may be only metastable too. Members can also differ in their cell, as each one's coverage shows, and unlike surfaces in their slab's thickness and in how fully they're ended. The methods beyond DFT are single points on r²SCAN+rVV10's structures. The RPA takes the whole slab and PBEsol's orbitals, and rSE adds renormalised single excitations. A CCSD(T)-corrected value is RPA+rSE's on the slab, or failing that r²SCAN+rVV10's, plus CCSD(T)'s difference from it on a capped cluster."], "members": [{"member": "amorphous HfO₂ with 6.7 F per nm²", "note": "0.8 per nm²; O bonded to the surface's Hf at 2.28 Å, reaching below the outermost atoms; counted from a metastable form of the clean slab; the search also met a lower product of a reaction, at -1.67 eV in r²SCAN+rVV10; in r²SCAN+rVV10 its class is unchecked against measurements; in RPA+rSE its class is unchecked against measurements", "RPA+rSE": -1.59, "RPA": -1.15, "r²SCAN+rVV10": -1.47, "rev-vdW-DF2": -1.12, "RPBE-D3": -0.9, "HSE06-D3": -1.45, "ωB97M-V": -1.29}, {"member": "amorphous HfO₂ with 6.7 OH per nm²", "note": "0.8 per nm²; O bonded to the surface's Hf at 2.21 Å, hydrogen-bonded, reaching below the outermost atoms; in r²SCAN+rVV10 its class is unchecked against measurements; in RPA+rSE its class is unchecked against measurements", "RPA+rSE": -2.16, "RPA": -1.6, "r²SCAN+rVV10": -1.93, "rev-vdW-DF2": -1.51, "RPBE-D3": -1.18, "HSE06-D3": -1.88, "ωB97M-V": -1.87}], "agreement": {"margin": 0.05, "all methods": {"on_each_member's_sign": {"agree": 2, "disagree": 0}, "on_each_pair's_order": {"agree": 1, "disagree": 0}}, "RPA against RPA+rSE": {"on_each_member's_sign": {"agree": 2, "disagree": 0}, "on_each_pair's_order": {"agree": 1, "disagree": 0}, "mean_difference": 0.5, "mean_absolute_difference_as_percent_of_the_mean_size": 26.7, "mean_absolute_difference_in_changes_between_members_as_percent_of_their_mean_size": 21.1}, "r²SCAN+rVV10 against RPA+rSE": {"on_each_member's_sign": {"agree": 2, "disagree": 0}, "on_each_pair's_order": {"agree": 1, "disagree": 0}, "mean_difference": 0.175, "mean_absolute_difference_as_percent_of_the_mean_size": 9.3, "mean_absolute_difference_in_changes_between_members_as_percent_of_their_mean_size": 19.3}, "rev-vdW-DF2 against RPA+rSE": {"on_each_member's_sign": {"agree": 2, "disagree": 0}, "on_each_pair's_order": {"agree": 1, "disagree": 0}, "mean_difference": 0.56, "mean_absolute_difference_as_percent_of_the_mean_size": 29.9, "mean_absolute_difference_in_changes_between_members_as_percent_of_their_mean_size": 31.6}, "RPBE-D3 against RPA+rSE": {"on_each_member's_sign": {"agree": 2, "disagree": 0}, "on_each_pair's_order": {"agree": 1, "disagree": 0}, "mean_difference": 0.835, "mean_absolute_difference_as_percent_of_the_mean_size": 44.5, "mean_absolute_difference_in_changes_between_members_as_percent_of_their_mean_size": 50.9}, "HSE06-D3 against RPA+rSE": {"on_each_member's_sign": {"agree": 2, "disagree": 0}, "on_each_pair's_order": {"agree": 1, "disagree": 0}, "mean_difference": 0.21, "mean_absolute_difference_as_percent_of_the_mean_size": 11.2, "mean_absolute_difference_in_changes_between_members_as_percent_of_their_mean_size": 24.6}, "ωB97M-V against RPA+rSE": {"on_each_member's_sign": {"agree": 2, "disagree": 0}, "on_each_pair's_order": {"agree": 1, "disagree": 0}, "mean_difference": 0.295, "mean_absolute_difference_as_percent_of_the_mean_size": 15.7, "mean_absolute_difference_in_changes_between_members_as_percent_of_their_mean_size": 1.8}}}]}